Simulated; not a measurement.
{"material": "amorphous Al₅₆Mg₂₅Si₁₁Ti₈ oxide", "family": "silicate, aluminate and oxynitride glasses", "design": {"Al": 56, "Mg": 25, "Sr": 0, "La": 0, "Y": 0, "Sc": 0, "Ta": 0, "Ti": 8, "nitrogen": 0}, "nominal_atomic_percent": {"Al": 22.67, "Mg": 10.12, "Si": 4.45, "Ti": 3.24, "O": 59.51}, "method": "One small cell of this glass, which a learned potential quenched from the melt. r²SCAN in the DFT code relaxed the atoms without spin, in a cell whose volume the potential had set, and HSE06 was run on the result. A gap lies between a cell's highest filled and lowest empty levels at Γ, so tail and defect states count. The formation energy is from the elements' crystals and O₂ and N₂ molecules, with no correction. The quench is many orders of magnitude faster than any real melt's, and the glass has no hydrogen or pores, so a deposited film may be denser or lighter. This composition may crystallise or unmix when it is really melted.", "check_against_measurements": "None of these values has been checked against measurements.", "atoms_in_the_cell": {"Al": 18, "Mg": 8, "O": 47, "Si": 4, "Ti": 2}, "shows_crystalline_order": false, "formation_energy_ev_per_atom": -3.064, "r2scan_gap_ev": 3.714, "hse06_gap_ev": 5.091, "relaxation": {"converged": true, "steps": 7, "energy_change_ev": -0.076, "largest_force_left_ev_per_angstrom": 0.035}, "structure_from_the_learned_potential": {"cubic_cell_side_angstrom": 9.833, "positions_angstrom": {"Al": [[4.162, 7.772, 6.977], [6.803, 9.061, 2.575], [7.342, 9.238, 9.599], [7.153, 4.531, 9.145], [2.569, 5.813, 1.917], [8.604, 6.739, 3.685], [9.29, 0.87, 3.187], [8.565, 1.946, 8.226], [9.745, 8.797, 8.298], [9.018, 9.137, 5.286], [8.777, 4.624, 5.143], [5.049, 4.063, 1.426], [4.67, 9.072, 9.714], [7.217, 6.913, 6.709], [1.562, 8.051, 3.092], [9.072, 6.273, 9.109], [7.458, 2.122, 1.335], [2.199, 7.304, 9.441]], "Mg": [[1.064, 6.702, 6.346], [3.689, 5.942, 4.472], [4.457, 1.48, 2.229], [6.194, 0.18, 6.685], [9.506, 4.139, 1.891], [4.205, 5.066, 7.313], [5.721, 6.607, 1.95], [1.971, 0.931, 4.589]], "O": [[5.121, 2.112, 5.951], [3.658, 8.075, 8.664], [2.069, 6.384, 3.549], [0.032, 7.927, 4.042], [8.477, 7.895, 9.323], [4.874, 7.364, 3.859], [8.747, 4.987, 0.329], [0.806, 6.699, 8.453], [7.667, 2.782, 9.523], [3.604, 0.299, 0.827], [5.3, 9.815, 3.296], [9.037, 5.06, 3.468], [0.881, 0.096, 2.325], [0.568, 4.584, 5.96], [0.151, 2.611, 7.559], [5.914, 3.948, 7.769], [4.541, 9.135, 5.871], [5.526, 6.691, 7.019], [7.322, 3.75, 5.429], [7.881, 5.731, 7.92], [8.228, 6.308, 5.4], [1.389, 2.103, 0.099], [5.832, 8.323, 0.96], [8.732, 0.337, 8.764], [7.547, 8.63, 6.317], [8.887, 2.332, 2.324], [6.037, 5.148, 0.514], [7.407, 0.362, 1.273], [7.313, 1.771, 7.021], [3.46, 2.075, 3.814], [7.371, 7.363, 2.693], [4.236, 5.254, 2.447], [2.013, 7.542, 1.397], [5.91, 9.655, 8.613], [3.859, 3.051, 0.643], [2.407, 4.015, 7.91], [4.052, 4.325, 5.426], [1.545, 4.377, 1.614], [0.28, 8.552, 6.617], [0.109, 0.839, 4.828], [6.0, 2.722, 2.051], [2.786, 9.081, 3.955], [2.332, 2.392, 5.975], [3.003, 6.65, 6.348], [7.954, 9.713, 3.786], [2.955, 5.681, 0.026], [1.367, 9.079, 9.247]], "Si": [[6.413, 3.022, 6.517], [1.32, 3.405, 6.85], [3.795, 2.776, 5.212], [4.392, 8.836, 4.237]], "Ti": [[1.761, 0.475, 0.699], [2.345, 3.768, 0.033]]}}, "structure_relaxed_by_dft": {"cubic_cell_side_angstrom": 9.833, "positions_angstrom": {"Al": [[4.148, 7.761, 6.998], [6.804, 9.05, 2.578], [7.347, 9.238, 9.588], [7.169, 4.525, 9.126], [2.582, 5.819, 1.92], [8.61, 6.737, 3.689], [9.283, 0.884, 3.186], [8.566, 1.93, 8.221], [9.755, 8.763, 8.303], [9.018, 9.148, 5.281], [8.77, 4.63, 5.131], [5.05, 4.063, 1.389], [4.66, 9.085, 9.729], [7.207, 6.913, 6.7], [1.559, 8.049, 3.098], [9.067, 6.273, 9.12], [7.452, 2.112, 1.315], [2.19, 7.316, 9.456]], "Mg": [[1.057, 6.702, 6.342], [3.692, 5.922, 4.468], [4.488, 1.438, 2.29], [6.177, 0.183, 6.686], [9.542, 4.125, 1.881], [4.216, 5.07, 7.318], [5.735, 6.595, 1.948], [1.974, 0.921, 4.59]], "O": [[5.13, 2.098, 5.934], [3.646, 8.087, 8.679], [2.085, 6.388, 3.547], [0.027, 7.935, 4.037], [8.472, 7.891, 9.352], [4.89, 7.336, 3.907], [8.773, 4.971, 0.325], [0.785, 6.768, 8.459], [7.67, 2.774, 9.507], [3.6, 0.321, 0.858], [5.309, 9.791, 3.342], [9.053, 5.061, 3.452], [0.88, 0.106, 2.332], [0.558, 4.59, 5.956], [0.14, 2.619, 7.548], [5.929, 3.937, 7.744], [4.53, 9.12, 5.896], [5.516, 6.694, 7.048], [7.321, 3.741, 5.4], [7.893, 5.739, 7.918], [8.223, 6.31, 5.394], [1.363, 2.12, 0.151], [5.788, 8.329, 1.0], [8.726, 0.317, 8.737], [7.53, 8.637, 6.295], [8.869, 2.343, 2.317], [6.058, 5.143, 0.5], [7.399, 0.351, 1.266], [7.327, 1.762, 6.995], [3.453, 2.084, 3.818], [7.385, 7.357, 2.68], [4.247, 5.243, 2.429], [2.003, 7.535, 1.403], [5.903, 9.647, 8.619], [3.863, 3.084, 0.561], [2.381, 4.055, 7.899], [4.087, 4.325, 5.433], [1.58, 4.374, 1.617], [0.28, 8.554, 6.606], [0.107, 0.859, 4.825], [5.973, 2.703, 2.015], [2.795, 9.066, 3.971], [2.33, 2.404, 5.974], [2.997, 6.634, 6.366], [7.959, 9.72, 3.779], [2.948, 5.688, 0.017], [1.362, 9.113, 9.261]], "Si": [[6.422, 3.012, 6.498], [1.311, 3.419, 6.85], [3.8, 2.783, 5.223], [4.397, 8.803, 4.264]], "Ti": [[1.75, 0.494, 0.71], [2.341, 3.792, 0.024]]}}, "run_times": ["a learned potential's quench at 7 K/ps in LAMMPS, 4 melts to a run, 4 runs (398 to 402 atoms): 4,124 to 4,198 s each on 4 vCPUs (AMD EPYC).", "a learned potential's quench of 6 small cells in LAMMPS (79 atoms): 219 s on 4 vCPUs (AMD EPYC).", "r²SCAN relaxation, 6 runs (79 atoms): 30 to 58 s each on 16 vCPUs (AMD EPYC, Intel Xeon).", "r²SCAN single point, 6 runs (79 atoms): 7 to 17 s each on 16 vCPUs (AMD EPYC, Intel Xeon).", "HSE06 single point, 6 runs (79 atoms): 14 to 39 s each on 16 vCPUs (AMD EPYC, Intel Xeon)."]}